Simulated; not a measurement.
{"property": "cleavage with guests", "host": "Ge", "host_structure": "diamond-cubic", "plane": "(1 0 0)", "guest": "Sb on Ge sites", "coverage": "1.55 per nm², which is 1 in 4 of the plane's own cells", "series": ["The cleavage of diamond-cubic Ge on (1 0 0), with guests on Ge sites, 1 in 4 cells", "The cleavage of diamond-cubic Ge on (1 0 0), with Sb on Ge sites"], "definition": "The guests lie in an ordered sheet at the cut. The work of separation is the energy to part the crystal at a cut, per unit area, and so is the sum of the two new faces' energies. The rigid one moves the two sides apart with no atom relaxed, and the traction is its slope with the opening. The relaxed work's change for each guest is the guest's energy on the new face less that in the crystal, which is the segregation energy in Rice and Wang's theory of embrittlement. A negative one weakens the crystal. The number of guests is fixed, as in a fast fracture, and every cell is neutral. The relaxed work takes them from their lowest form in the crystal to their lowest on a face, and the rigid one parts the crystal as it has relaxed around them. The rigid values are those of one cut. The cut one layer further along, or one that leaves the guests on the other half, can be weaker. Other defects of the same atoms in the crystal, such as an interstitial guest beside a vacancy, weren't searched, and may be lower. The z axis is the plane's normal, so a slab's upper face is (1 0 0).", "method": "r²SCAN in VASP 6.6.1 (a patched build), on 48 sites that are 17.0 Å thick, in a cell of 8.03 × 8.03 Å, with about 12.5 Å of vacuum once they're apart. The learned potential PET-MAD ranked the plane's cuts, of which r²SCAN's lowest was taken, and searched the clean faces for a reconstruction in this cell. It then relaxed the guest from the faces' outermost Ge sites, and from each sort of Ge site in the crystal, in 100 relaxations. r²SCAN relaxed the lowest forms, and every value and structure here is DFT's. In the crystal the plane's lattice and the cell's lean were held, and its height relaxed on the coarser mesh, so the traction at no opening isn't quite zero. Moments were tried with the guest in the crystal and on a face. Proposed forms in which a layer peels off, or a whole dense plane of a clean face slides onto other sites, were left out, since in a metastable crystal they begin another phase. The slab's middle, with 16 of its atoms, was held as in the crystal. The rest was relaxed on 8 k-points, and the energy is on 16 k-points, with Gaussian smearing of 0.1 eV and, where its faces differ, a dipole correction. A relaxation had that only if the slab has a gap and its two vacuum levels differ by over 1 eV. The closed cell has the same points in the plane, and its cut was opened by lengthening its third vector, with fewer points along that as it opens. All values are from plane waves to 600 eV and the PAW datasets Ge_d_GW and Sb_d_GW. Stresses were corrected for the basis's Pulay stress. Moments, parallel on each face, were tried on the atoms that lose bonds, in the rigid cut and in any low slab with a gap under 0.6 eV. A magnetic state is given if it's over 4 meV lower, so where moments are just setting in, a traction can be too high by a few per cent of the peak. PBEsol and r²SCAN+rVV10 repeated the key energies, and the traction at r²SCAN's peak, as single points on its structures, strained to their own lattices, but for r²SCAN+rVV10, which is on r²SCAN's. HSE06 repeated the relaxed work on the unstrained structures and 4 k-points, with r²SCAN's change to the finer mesh added. The other functionals had the starting moments of r²SCAN's magnetic states, and tried no others. Bader's charges are from critic2. In Si's buckled faces they make the raised atoms positive, though those are usually held to take the electrons, so they aren't a measure of how the dangling bonds are filled. Neighbours are listed out to 3.00 Å, or to 1.22 times the nearest one's distance if that is more, and gaps are those on the k-mesh. There is no spin–orbit coupling, zero-point motion or temperature.", "known_errors": "Values of this sort haven't been checked against measurements. In a few tests, a finer k-mesh, a thicker slab or single points in a second code, our DFT code, moved a guest's change in the relaxed work by about 0.01 eV, or under 1% of its cell's work. A harder search of 9 random cases moved none by over 0.01 eV. Those forms are included, but a face, or a guest on a site, may have a lower one too. The changes in the rigid work and the traction depend far more on the guest's form, and on how it lies to the cut: with N in AlN, two equally low forms give the first as 0.0 and −1.0 eV. ", "doubts": ["Some of these results are doubtful; see the notes after them."], "change_in_the_relaxed_work_eV_per_guest": {"r2SCAN": -1.54, "PBEsol": -1.12, "r2SCAN+rVV10": -1.55, "HSE06": null}, "agreement_on_that_change": "The methods agree on the sign. They span 0.43 eV, or 31% of their mean size.", "change_in_the_relaxed_work_percent": {"r2SCAN": -18.0, "PBEsol": -14.4, "r2SCAN+rVV10": -16.0, "HSE06": null}, "change_in_the_rigid_work_eV_per_guest": {"r2SCAN": -2.18, "PBEsol": -1.82, "r2SCAN+rVV10": -2.18}, "change_in_the_peak_traction_percent": {"r2SCAN": -6.0, "PBEsol": -5.0, "r2SCAN+rVV10": -4.6}, "agreement_on_the_traction's_change": "The methods agree on the sign. They span 1.4 percentage points, or 27% of their mean size.", "relaxed_work_of_separation_J_per_m2": {"with_guests": {"r2SCAN": 1.747, "PBEsol": 1.657, "r2SCAN+rVV10": 2.02, "HSE06": null}, "clean": {"r2SCAN": 2.13, "PBEsol": 1.935, "r2SCAN+rVV10": 2.41, "HSE06": 2.05}}, "peak_traction_GPa": {"with_guests": {"r2SCAN": 22.5, "PBEsol": 19.8, "r2SCAN+rVV10": 23.2}, "clean": {"r2SCAN": 23.9, "PBEsol": 20.9, "r2SCAN+rVV10": 24.4}}, "cut": {"bonds_broken_in_the_cell": "8 Ge–Ge of 2.46 Å", "outermost_atoms": "4 Ge on both faces", "gap_between_its_atomic_planes_ang": 1.42}, "perfect_crystal_r2SCAN": {"space_group": "Fd-3m (227)", "conventional_cell_to_which_the_indices_refer": {"a_ang": 5.681}, "gap_eV": 0.31, "atoms": [{"element": "Ge", "neighbours_ang": "4 Ge at 2.460", "bader_charge_e": 0.0}]}, "guest_in_the_crystal_r2SCAN": {"distance_from_the_cut's_middle_ang": 0.75, "neighbours_ang": "4 Ge at 2.647", "bader_charge_e": -0.02, "expansion_along_the_normal_on_the_coarser_mesh_ang": 0.2, "that_on_the_finer_mesh_estimated_from_its_remaining_stress_ang": 0.28, "gap_eV": 0.0, "starts_on_the_coarser_mesh": [{"start": "one of the search's", "ended": "as the one given"}, {"start": "a shake of the best", "energy_eV": 0.0}], "structure": {"cell_ang": [[8.034, 0.0, 0.0], [0.0, 8.034, 0.0], [0.0, 0.0, 17.243]], "atoms_ang": ["Ge 0.010 2.009 0.722", "Ge 4.007 3.983 2.199", "Ge 2.009 4.001 3.637", "Ge 6.026 6.026 5.035", "Ge 4.021 6.026 6.467", "Ge 8.027 8.027 7.903", "Ge 6.026 8.030 9.338", "Ge 10.043 10.043 10.724", "Ge 8.050 10.043 12.168", "Ge 12.017 12.041 13.606", "Ge 10.043 12.041 15.084", "Ge 0.132 6.026 0.840", "Ge 4.007 8.068 2.199", "Ge 2.009 8.050 3.637", "Ge 6.026 10.043 5.049", "Ge 4.025 10.043 6.490", "Ge 8.027 12.058 7.903", "Ge 6.026 12.055 9.338", "Ge 10.043 14.060 10.757", "Ge 8.037 14.060 12.193", "Ge 12.017 16.078 13.606", "Ge 10.043 16.078 15.084", "Ge 14.060 18.077 16.545", "Ge 4.007 2.009 0.722", "Ge 8.044 3.983 2.199", "Ge 6.026 4.014 3.613", "Ge 10.043 6.026 5.044", "Ge 8.030 6.026 6.467", "Ge 12.058 8.027 7.903", "Ge 10.043 8.026 9.316", "Ge 14.060 10.043 10.762", "Ge 12.035 10.043 12.168", "Ge 16.102 12.041 13.606", "Ge 14.060 11.919 14.966", "Ge 18.077 14.060 16.504", "Ge 3.885 6.026 0.840", "Ge 8.044 8.068 2.199", "Ge 6.026 8.037 3.613", "Ge 10.043 10.043 5.082", "Ge 8.026 10.043 6.490", "Ge 12.058 12.058 7.903", "Ge 10.043 12.059 9.316", "Ge 14.060 14.060 10.771", "Ge 12.048 14.060 12.193", "Ge 16.102 16.078 13.606", "Ge 14.060 16.200 14.966", "Ge 18.077 18.077 16.524", "Sb 14.060 14.060 16.524"]}}, "guest_on_a_face_r2SCAN": {"face": "upper", "height_over_the_host's_outermost_atom_ang": -0.05, "neighbours_ang": "2 Ge at 2.643, 1 Ge at 2.848", "bader_charge_e": 0.02, "moment_muB": 0.02, "slab_gap_eV": 0.05, "work_function_eV": {"upper_face": 4.83, "lower_face": 4.72}, "moment_muB_per_cell": 0.92, "starts_on_the_coarser_mesh": [{"start": "one of the search's", "energy_eV": 0.06, "face": "upper", "height_over_the_host's_outermost_atom_ang": -0.07, "neighbours_ang": "2 Ge at 2.641, 1 Ge at 2.850"}, {"start": "one of the search's", "energy_eV": 0.08, "face": "upper", "height_over_the_host's_outermost_atom_ang": -0.02, "neighbours_ang": "2 Ge at 2.672, 1 Ge at 2.692"}, {"start": "one of the search's", "energy_eV": 0.32, "ended": "before it had converged", "face": "upper", "height_over_the_host's_outermost_atom_ang": -0.1, "neighbours_ang": "2 Ge at 2.646, 1 Ge at 2.883"}, {"start": "a trial of moments", "ended": "as the one given"}, {"start": "a trial of moments", "energy_eV": 0.0}, {"start": "a trial of moments", "energy_eV": 0.23, "face": "upper", "height_over_the_host's_outermost_atom_ang": -0.06, "neighbours_ang": "2 Ge at 2.659, 1 Ge at 2.864", "moment_muB": 0.02}, {"start": "a shake of the best", "energy_eV": 0.0}], "structure": {"cell_ang": [[8.034, 0.0, 0.0], [0.0, 8.034, 0.0], [0.0, 0.0, 28.1]], "atoms_ang": ["Ge -0.986 2.009 6.823", "Ge 4.094 3.896 7.607", "Ge 2.009 4.017 8.971", "Ge 6.036 6.026 10.574", "Ge 4.017 6.026 11.931", "Ge 8.034 8.034 13.351", "Ge 6.026 8.034 14.771", "Ge 10.043 10.043 16.192", "Ge 8.034 10.043 17.666", "Ge 12.052 12.053 18.945", "Ge 10.129 11.863 20.529", "Ge 13.348 14.060 21.617", "Ge -0.625 6.026 6.002", "Ge 4.094 8.156 7.607", "Ge 2.009 8.034 8.971", "Ge 6.016 10.043 10.574", "Ge 4.017 10.043 11.931", "Ge 8.034 12.051 13.351", "Ge 6.026 12.051 14.771", "Ge 10.043 14.060 16.192", "Ge 8.041 14.060 17.679", "Ge 12.052 16.067 18.945", "Ge 10.129 16.257 20.529", "Ge 4.645 2.009 6.003", "Ge 7.957 4.141 7.610", "Ge 6.024 4.017 9.186", "Ge 10.049 6.026 10.443", "Ge 8.034 6.026 11.931", "Ge 12.051 8.034 13.351", "Ge 10.043 8.034 14.771", "Ge 14.060 10.043 16.192", "Ge 12.043 10.043 17.551", "Ge 16.097 12.043 19.143", "Ge 13.992 11.997 20.457", "Ge 18.954 14.060 21.208", "Ge 5.004 6.026 6.819", "Ge 7.957 7.911 7.610", "Ge 6.024 8.034 9.186", "Ge 10.035 10.043 10.443", "Ge 8.034 10.043 11.931", "Ge 12.051 12.051 13.351", "Ge 10.043 12.051 14.771", "Ge 14.060 14.060 16.192", "Ge 12.053 14.060 17.558", "Ge 16.097 16.077 19.143", "Ge 13.992 16.123 20.457", "Ge 18.668 18.077 22.210", "Sb 13.481 18.077 22.161"]}}, "clean_slab_r2SCAN": {"slab_gap_eV": 0.09, "work_function_eV": 4.73, "largest_move_from_the_crystal's_sites_ang": 1.14, "gain_over_the_plane's_own_cell_by_reconstructing_J_per_m2": 1.08}, "rigid_opening_with_guests_r2SCAN": {"columns": ["opening_ang", "energy_J_per_m2", "traction_GPa", "gap_eV", "largest_moment_muB"], "rows": ["0 | 0.0 | -0.28 | 0.0 | –", "0.25 | 0.209 | 14.9 | 0.0 | –", "0.45 | 0.587 | 21.9 | 0.0 | –", "0.51 | 0.722 | 22.5 | 0.0 | –", "0.65 | 1.039 | 21.2 | 0.0 | –", "0.9 | 1.516 | 17.7 | 0.0 | –", "1.4 | 2.189 | 9.94 | 0.0 | –", "2.2 | 2.662 | 3.12 | 0.0 | 0.19", "apart | 2.884 | – | 0.0 | 0.14"]}, "rigid_opening_clean_r2SCAN": {"columns": ["opening_ang", "energy_J_per_m2", "traction_GPa", "gap_eV", "largest_moment_muB"], "rows": ["0 | 0.0 | 0.12 | 0.31 | –", "0.25 | 0.212 | 15.4 | 0.05 | –", "0.45 | 0.605 | 22.7 | 0.0 | –", "0.58 | 0.913 | 23.9 | 0.0 | –", "0.65 | 1.08 | 23.6 | 0.0 | –", "0.9 | 1.643 | 21.6 | 0.0 | –", "1.4 | 2.495 | 12.0 | 0.0 | –", "2.2 | 3.144 | 4.53 | 0.0 | –", "apart | 3.425 | – | 0.0 | 0.09"]}, "notes_on_the_results": {"doubts": ["From either of two starts, a single point for PBEsol's value kept under half the moments of the state that it repeats, so it may be another magnetic state's.", "HSE06 gave no result with the guests. One of its runs didn't converge, or ran out of time, from either of two starts.", "Even in the plane's own cell, the clean faces are a reconstruction that the search found, and which may need heat to form. Relaxed as they were cut, their work without spin is 0.26 J/m², or 12%, higher."]}, "run_times": ["r²SCAN relaxation of the crystal, in VASP (2 atoms): 154 s on 16 vCPUs (AMD EPYC).", "a search of cuts and their faces on the learned potential PET-MAD (12 atoms): 70 s on 16 vCPUs (AMD EPYC).", "r²SCAN relaxation of a slab, in VASP, 3 runs (12 atoms): 279 to 851 s each on 16 vCPUs (AMD EPYC).", "r²SCAN trial of moments, in VASP, 2 runs (12 atoms): 394 to 609 s each on 16 vCPUs (AMD EPYC).", "r²SCAN relaxation of a slab, from a shake, in VASP (12 atoms): 970 s on 16 vCPUs (AMD EPYC).", "a search of faces in a wider cell on the learned potential PET-MAD (48 atoms): 717 s on 16 vCPUs (AMD EPYC).", "r²SCAN relaxation of a slab, in VASP, 11 runs (48 atoms): 3,324 to 25,727 s each on 32 vCPUs (AMD EPYC, Intel Xeon).", "r²SCAN trial of moments, in VASP, 5 runs (48 atoms): 1,213 to 9,184 s each on 32 vCPUs (AMD EPYC, Intel Xeon).", "r²SCAN relaxation of a slab, from a shake, in VASP, 2 runs (48 atoms): 9,220 to 11,812 s each on 32 vCPUs (AMD EPYC).", "a search of a guest's sites on the learned potential PET-MAD (48 atoms): 280 s on 16 vCPUs (AMD EPYC).", "r²SCAN single point of the closed cell, in VASP, 5 runs (48 atoms): 342 to 1,981 s each on 32 vCPUs (AMD EPYC, Intel Xeon).", "r²SCAN single point of a slab, in VASP, 6 runs (48 atoms): 1,303 to 12,115 s each on 32 vCPUs (AMD EPYC).", "r²SCAN single point of a partly opened cut, in VASP, 14 runs (48 atoms): 2,477 to 17,474 s each on 32 vCPUs (AMD EPYC, Intel Xeon).", "PBEsol relaxation of the crystal, in VASP (2 atoms): 26 s on 16 vCPUs (AMD EPYC).", "PBEsol single point of the closed cell, in VASP, 2 runs (48 atoms): 540 to 2,148 s each on 32 vCPUs (AMD EPYC).", "PBEsol single point of a slab, in VASP, 7 runs (48 atoms): 2,459 to 10,381 s each on 32 vCPUs (AMD EPYC).", "PBEsol single point of a partly opened cut, in VASP, 2 runs (48 atoms): 1,603 to 1,689 s each on 32 vCPUs (AMD EPYC).", "r²SCAN+rVV10 single point of the closed cell, in VASP, 2 runs (48 atoms): 1,423 to 1,572 s each on 32 vCPUs (AMD EPYC).", "r²SCAN+rVV10 single point of a slab, in VASP, 4 runs (48 atoms): 3,956 to 9,635 s each on 32 vCPUs (AMD EPYC, Intel Xeon).", "r²SCAN+rVV10 single point of a partly opened cut, in VASP, 2 runs (48 atoms): 4,381 to 11,157 s each on 32 vCPUs (AMD EPYC).", "HSE06 single point of the closed cell, in VASP, 2 runs (48 atoms): 15,636 to 18,347 s each on 32 vCPUs (AMD EPYC).", "HSE06 single point of a slab, in VASP (48 atoms): 14,853 s on 32 vCPUs (AMD EPYC).", "r²SCAN relaxation of the crystal with its guest, in VASP, 2 runs (48 atoms): 6,843 to 7,219 s each on 32 vCPUs (AMD EPYC, Intel Xeon).", "r²SCAN relaxation of the crystal with its guest, from a shake, in VASP (48 atoms): 6,200 s on 32 vCPUs (AMD EPYC).", "a single point, in VASP, with no result as it passed its time limit, 2 runs: 36,004 s each on 32 vCPUs (AMD EPYC, Intel Xeon)."]}